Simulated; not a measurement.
{"series": "Adsorption of the compounds MCp2 on bare α-Al₂O₃(0001)", "what_changes": "the central atom M", "about": "These values are gathered from the members' own records, and the series may have further members that aren't given here. A pair of members is compared in the methods that have both. The methods disagree on it if two put it in opposite orders, each by more than any stated margin, and it's otherwise too close to tell if one is within that margin. Signs are counted likewise. A percentage is null where the mean size is within the margin. Agreement between methods doesn't show that they're right.", "quantities": [{"quantity": "adsorption energy, in eV", "methods_and_checks": ["Plane-wave PAW DFT, with one adsorbate in a periodic slab's cell. A learned potential proposed the poses, r²SCAN+rVV10 relaxed the best, and the other functionals took its lowest structure, which they relaxed again on metals and left as it was elsewhere, so another form may be lower in them. Each value is for the lowest structure found in which the adsorbate stays whole, counted from the clean slab and the free adsorbate, and is negative for binding. A member that reacted in every start, or in effect in its lowest structure, is missing. Reactions weren't searched for and no barrier was calculated, so a member with no remark on a lower product may be only metastable too. Members can also differ in their cell, as each one's coverage shows, and unlike surfaces in their slab's thickness and in how fully they're ended."], "members": [{"member": "MgCp2", "note": "0.7 per nm²; Mg bonded to the surface's O at 1.97 Å, with 7 Mg–C bonds much stretched; its class is unchecked against measurements; its own record has a doubt", "r²SCAN+rVV10": -3.57, "rev-vdW-DF2": -3.32, "RPBE-D3": -3.58, "HSE06-D3": -3.95, "ωB97M-V": -3.56}, {"member": "CoCp2", "note": "0.7 per nm²; Co bonded to the surface's O at 2.00 Å, with 7 Co–C bonds much stretched; its class is unchecked against measurements; its own record has a doubt. ", "r²SCAN+rVV10": -1.82, "rev-vdW-DF2": -0.79, "RPBE-D3": -1.3, "HSE06-D3": -2.68, "ωB97M-V": -2.3}, {"member": "NiCp2", "note": "0.7 per nm²; Ni bonded to the surface's O at 2.00 Å, with 7 Ni–C bonds much stretched; its class is unchecked against measurements; its own record has a doubt", "r²SCAN+rVV10": -2.17, "rev-vdW-DF2": -1.51, "RPBE-D3": -1.84, "HSE06-D3": -2.56, "ωB97M-V": -2.23}, {"member": "RuCp2", "note": "0.7 per nm²; Ru bonded to the surface's Al at 2.88 Å; its class is unchecked against measurements", "r²SCAN+rVV10": -1.36, "rev-vdW-DF2": -1.19, "RPBE-D3": -1.41, "HSE06-D3": -1.55, "ωB97M-V": -1.44}], "agreement": {"margin": 0.05, "all methods": {"on_each_member's_sign": {"agree": 4, "disagree": 0}, "on_each_pair's_order": {"agree": 4, "disagree": 2}}, "rev-vdW-DF2 against r²SCAN+rVV10": {"on_each_member's_sign": {"agree": 4, "disagree": 0}, "on_each_pair's_order": {"agree": 5, "disagree": 1}, "mean_difference": 0.528, "mean_absolute_difference_as_percent_of_the_mean_size": 23.7, "mean_absolute_difference_in_changes_between_members_as_percent_of_their_mean_size": 42.8}, "RPBE-D3 against r²SCAN+rVV10": {"on_each_member's_sign": {"agree": 4, "disagree": 0}, "on_each_pair's_order": {"agree": 5, "disagree": 1}, "mean_difference": 0.197, "mean_absolute_difference_as_percent_of_the_mean_size": 10.2, "mean_absolute_difference_in_changes_between_members_as_percent_of_their_mean_size": 29.4}, "HSE06-D3 against r²SCAN+rVV10": {"on_each_member's_sign": {"agree": 4, "disagree": 0}, "on_each_pair's_order": {"agree": 5, "disagree": 1}, "mean_difference": -0.455, "mean_absolute_difference_as_percent_of_the_mean_size": 20.4, "mean_absolute_difference_in_changes_between_members_as_percent_of_their_mean_size": 28.9}, "ωB97M-V against r²SCAN+rVV10": {"on_each_member's_sign": {"agree": 4, "disagree": 0}, "on_each_pair's_order": {"agree": 5, "disagree": 1}, "mean_difference": -0.152, "mean_absolute_difference_as_percent_of_the_mean_size": 7.1, "mean_absolute_difference_in_changes_between_members_as_percent_of_their_mean_size": 21.3}}}]}